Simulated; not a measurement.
{"formula": "Ti6AlAs2", "space_group": "P-62m", "property": "orbital make-up of the electronic states", "method": {"name": "r²SCAN, with Löwdin's projections of the states", "program": "our DFT code", "known_error": "In our tests on 61 crystals, our DFT code and VASP agreed within 0.05 eV on a centre and 1 point on a share nine times in ten, but another choice of orbitals often changes a share by 10 to 60% of itself, and typically moves a centre by 0.1 eV, or by 0.3 for an early metal's d and 0.7 for a metal's p."}, "notes": ["Our DFT code projects the states on free atoms' orbitals, made orthogonal by Löwdin's method, and our own script averages over energy, so counts and shares are approximate.", "A shell's centre is the mean energy of the middle 80% of its filled states, over all its element's atoms, and its marks are the means around their 10% and 90% points. Its count includes its share of the bonds, so a formally empty shell has one too.", "Energies are from the Fermi level, and states are counted down to −17 eV. A shell may have gaps between its marks, so its centre is a mean and needn't be a level. Weight in a distant band can pull a mark far out, and the centre too.", "Densities of states are of both spins, and are converged to about 5%, except beside narrow peaks and in dips. Those at the Fermi level are averaged over about 0.1 eV, so beside a steep edge they take in its tail.", "The rest of the states lies in shells that aren't named, such as most elements' outer s, or in no orbital, as between the atoms. Most metals' empty p shells aren't projected on, so their neighbours' counts and shares take in part of that weight."], "structure": {"cell": {"a": 6.84, "c": 3.627}, "sites": [["Ti", "3f", 0.4101, 0, 0], ["Ti", "3g", 0.7452, 0, 0.5], ["Al", "1a", 0, 0, 0], ["As", "2d", "1/3", "2/3", 0.5]], "relaxed_in": "r²SCAN", "starting_structure": "a guess, made by putting other elements into a known structure and scaling its cell"}, "values": {"filled_shells": {"Ti 3d": {"electrons_per_atom": 3.0, "centre_eV": -1.42, "lower_mark_eV": -4.3, "upper_mark_eV": -0.4}, "Al 3p": {"electrons_per_atom": 2.6, "centre_eV": -2.12, "lower_mark_eV": -4.4, "upper_mark_eV": -0.9}, "As 4s": {"electrons_per_atom": 1.5, "centre_eV": -11.92, "lower_mark_eV": -12.5, "upper_mark_eV": -10.0}, "As 4p": {"electrons_per_atom": 3.9, "centre_eV": -4.03, "lower_mark_eV": -5.4, "upper_mark_eV": -2.2}}, "states_at_the_fermi_level_per_eV_per_atom": 0.36, "mean_states_per_eV_per_atom_in_ranges_from_the_fermi_level": {"−1.5 to 0 eV": 1.01, "−0.3 to 0 eV": 0.5, "0 to 0.3 eV": 0.34, "0 to 1.5 eV": 0.79}, "shares_at_the_fermi_level_percent": {"Ti 3d": 90, "As 4p": 3, "Al 3p": 2, "the rest": 4}, "states_at_the_fermi_level_per_eV_per_atom_of_its_element": {"Ti 3d": 0.49, "Al 3p": 0.073, "As 4s": 0.002, "As 4p": 0.055}}, "ground_state": {"method": "r²SCAN", "program": "our DFT code", "energy_above_hull_meV_per_atom": 38, "magnetic_order": "none"}, "notes_on_the_results": {"notes": ["Within 1.5 eV of the Fermi level the density of states, per eV and atom and averaged over about 0.1 eV, is highest (1.78) at −0.85 eV. It stays above half of that from −1.18 to −0.33 eV. Within 1.5 eV of the Fermi level it is lowest (0.18) at the lower end of that range."]}, "run_times": {"this_property": ["Our DFT code, r²SCAN single point with density of states (9 atoms, 360 k-points, 2,178-point k-mesh for the density of states): 50 s on 4 vCPUs (AMD EPYC)."]}}